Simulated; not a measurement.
{"subject": "Segregation of Zn to the Σ9 (221)[1-10] symmetric tilt boundary of Rh (fcc)", "series": ["Guests at the Σ9 (221)[1-10] symmetric tilt boundary of Rh (fcc), in which the guest changes", "Zn at the grain boundaries of Rh (fcc), in which the boundary changes", "Zn at the Σ9 (221)[1-10] symmetric tilt boundary of fcc metals, in which the host changes"], "method": "Plane-wave PAW r²SCAN, at a cutoff of 450 eV, with no spin–orbit coupling, zero-point energy or entropy. The periodic cell has 152 sites and one guest for every 0.87 nm² of the boundary, 9.7 Å from its images. Its size is fixed, and its second boundary, whose atoms are held, is 12.3 Å away. The learned potential PET-MAD proposed forms at the boundary from 21 starts. r²SCAN relaxed 6 of those forms, mostly the likeliest to be lowest. The perfect crystal, in a cell of 108 sites, was searched likewise. The starts had the guest both on sites and in holes, and an atom that it replaces goes to the perfect crystal. A guest beside a vacancy wasn't tried, and a large one may lie lower there. Relaxations ran to 0.015 eV/Å, looser than the program's default, on 4 k-points with a Gaussian smearing of 0.25 eV. Each energy is a single point on 28 k-points, at a smearing of 0.15 eV, with a search for lower electronic states, extrapolated to no smearing. In those the program solves a few k-points and interpolates to the rest, which isn't its default, and the search's trials take a coarser mesh. The other cells' meshes are about as dense. The other methods are such single points on r²SCAN's lowest structures, scaled to their own volume of Rh: PBEsol (360 eV, lengths × 0.9943) and RPBE (360 eV, lengths × 1.0142). Neighbours are an element's atoms up to 1.25 times as far as its nearest. A segregation energy is a form's energy less that of the guest's lowest form in the perfect crystal, so a negative one means that the boundary binds it. Whether the guest would dissolve or precipitate isn't tested.", "known_errors": "In our tests on 14 cases in metals, twice the area moved the lowest segregation energy by 0.04 eV on average (6% of the mean size, and at most 0.20 eV), and the change in the work of separation by 0.05 eV on average (5% of the mean size, and at most 0.39 eV). Harder searches on other potentials found a form over 0.05 eV lower, in the bulk or at the boundary, in none of 40 random cases, and on the faces in 1 of 40.", "lab_check": "This sort missed its lab check, of segregation energies in metals. Differences between guests' enthalpies in one metal were off by 0.43 eV, or 139% of their measured size. The median of three of our higher-energy boundaries stood for a polycrystal. Ours is the lowest site's energy at 0 K, while a measurement is made hot, and averages over many sites.", "clean_boundary": {"method": "r²SCAN", "crystal": "fcc", "sigma": 9, "disorientation_deg": 38.94, "energy_J_m2": 1.179, "excess_volume_A": 0.27, "work_of_separation_J_m2": 3.84, "roomiest_hole_radius_A": 2.08, "roomiest_hole_radius_in_the_bulk_A": 1.9, "repeat_in_coincidence_cells": 1, "found_by": "A search of 1,850 trials on interatomic potentials, ranked by the learned PET-MAD, varied the grains' slide, the boundary's number of atoms and its repeat, at the crystal's composition. r²SCAN relaxed the lowest candidates, and this is the lowest of those that ended soundly, or the simplest that ties with it."}, "in_the_perfect_crystal": [{"form": "in place of Rh", "r²SCAN": {"site_without_the_guest": {"neighbours": "12 Rh at a mean 2.69 Å", "Voronoi_volume_A3": 13.7}, "guest_to_neighbours_A": {"Rh": [2.69, 2.69, 2.69, 2.69, 2.69, 2.69, 2.69, 2.69, 2.69, 2.69, 2.69, 2.69]}, "guest_Voronoi_volume_A3": 13.7, "largest_move_of_the_host_A": 0.01, "guest_Bader_charge_e": 0.52}}], "at_the_boundary": [{"form": "in place of Rh, 1.7 Å from the plane", "such_places_per_nm2": 9.23, "r²SCAN": {"site_without_the_guest": {"neighbours": "12 Rh at a mean 2.74 Å", "Voronoi_volume_A3": 14.6}, "guest_to_neighbours_A": {"Rh": [2.64, 2.64, 2.64, 2.65, 2.7, 2.7, 2.71, 2.73, 2.73, 2.79, 2.79, 3.26]}, "guest_Voronoi_volume_A3": 14.7, "largest_move_of_the_host_A": 0.03, "guest_Bader_charge_e": 0.48, "segregation_energy_eV": -0.1}}, {"form": "in place of Rh, 3.6 Å from the plane", "such_places_per_nm2": 9.23, "r²SCAN": {"site_without_the_guest": {"neighbours": "12 Rh at a mean 2.69 Å", "Voronoi_volume_A3": 13.8}, "guest_to_neighbours_A": {"Rh": [2.67, 2.67, 2.67, 2.68, 2.68, 2.7, 2.7, 2.7, 2.7, 2.73, 2.73, 2.73]}, "guest_Voronoi_volume_A3": 13.9, "largest_move_of_the_host_A": 0.03, "guest_Bader_charge_e": 0.54, "segregation_energy_eV": -0.09}}, {"form": "in place of Rh, 3.0 Å from the plane (the tightest site)", "such_places_per_nm2": 9.23, "r²SCAN": {"site_without_the_guest": {"neighbours": "12 Rh at a mean 2.68 Å", "Voronoi_volume_A3": 13.6}, "guest_to_neighbours_A": {"Rh": [2.62, 2.63, 2.66, 2.66, 2.68, 2.68, 2.69, 2.69, 2.7, 2.7, 2.71, 2.71]}, "guest_Voronoi_volume_A3": 13.5, "largest_move_of_the_host_A": 0.03, "guest_Bader_charge_e": 0.51, "segregation_energy_eV": -0.06}}, {"form": "in place of Rh, 1.1 Å from the plane (the roomiest site)", "such_places_per_nm2": 9.23, "r²SCAN": {"site_without_the_guest": {"neighbours": "10 Rh at a mean 2.66 Å", "Voronoi_volume_A3": 14.9}, "guest_to_neighbours_A": {"Rh": [2.51, 2.59, 2.6, 2.68, 2.68, 2.68, 2.69, 2.69, 2.75, 2.75]}, "guest_Voronoi_volume_A3": 14.9, "largest_move_of_the_host_A": 0.03, "guest_Bader_charge_e": 0.5, "segregation_energy_eV": -0.06}}, {"form": "in place of Rh, 2.4 Å from the plane", "such_places_per_nm2": 9.23, "r²SCAN": {"site_without_the_guest": {"neighbours": "11 Rh at a mean 2.67 Å", "Voronoi_volume_A3": 14.4}, "guest_to_neighbours_A": {"Rh": [2.63, 2.63, 2.64, 2.64, 2.69, 2.69, 2.72, 2.72, 2.72, 2.72, 2.75]}, "guest_Voronoi_volume_A3": 14.6, "largest_move_of_the_host_A": 0.03, "guest_Bader_charge_e": 0.49, "segregation_energy_eV": -0.04}}, {"form": "in place of Rh, 0.6 Å from the plane", "such_places_per_nm2": 9.23, "r²SCAN": {"site_without_the_guest": {"neighbours": "10 Rh at a mean 2.63 Å", "Voronoi_volume_A3": 14.1}, "guest_to_neighbours_A": {"Rh": [2.5, 2.6, 2.6, 2.61, 2.63, 2.63, 2.64, 2.64, 2.7, 2.71]}, "guest_Voronoi_volume_A3": 14.1, "largest_move_of_the_host_A": 0.04, "guest_Bader_charge_e": 0.43, "segregation_energy_eV": -0.03}}], "lowest_form": {"segregation_energy_eV": {"r²SCAN": -0.1, "PBEsol": -0.12, "RPBE": -0.11}, "agreement": "The methods agree on the sign. In r²SCAN, PBEsol and RPBE the boundary binds the guest. They span 0.02 eV, or 17% of the largest."}, "cohesion": {"method": "The cell is parted at the weakest cut that was found for the clean boundary (others may be as weak) by 13 Å of vacuum, with a dipole correction, and relaxed. The change in the work of separation is the guest's energy on the faces less that in its lowest form at the boundary (Rice and Wang's measure), so a positive one strengthens it and a negative one embrittles it. This is ideal brittle parting, with no plasticity, and it matters only as far as the guest gathers there. r²SCAN relaxed 4 of the potential's forms on the faces.", "lab_check": "This sort passed its lab check, of the sign of a guest's effect on cohesion in metals. Most of those measurements are loose, and the size of the change is unchecked.", "doubts": ["Some of these results are doubtful; see the notes after them."], "with_the_guest_in_its_lowest_form_on_or_just_under_either_face": {"form": "in place of Rh, in the outermost plane of a face", "r²SCAN": {"site_without_the_guest": {"neighbours": "7 Rh at a mean 2.64 Å"}, "guest_to_neighbours_A": {"Rh": [2.63, 2.64, 2.65, 2.66, 2.66, 2.71, 2.71]}, "largest_move_of_the_host_A": 0.03, "guest_Bader_charge_e": 0.37, "change_in_work_function_eV": -0.03, "segregation_energy_eV": -0.8}, "change_in_work_of_separation_eV_per_guest": {"r²SCAN": -0.69, "PBEsol": -0.82, "RPBE": -0.67}, "at_this_coverage": {"r²SCAN": {"J_m2": -0.13, "percent_of_the_clean_work": -3.3}}, "agreement": "The methods agree on the sign. In r²SCAN, PBEsol and RPBE it lowers the work of separation of the boundary. They span 0.15 eV, or 18% of the largest."}, "with_the_guest_left_where_that_cut_finds_it": {"form": "in place of Rh, 1.0 Å beneath the outermost plane of a face, though open to the vacuum", "r²SCAN": {"site_without_the_guest": {"neighbours": "9 Rh at a mean 2.66 Å"}, "guest_to_neighbours_A": {"Rh": [2.64, 2.65, 2.67, 2.67, 2.72, 2.72, 2.77, 2.77, 2.78]}, "largest_move_of_the_host_A": 0.04, "guest_Bader_charge_e": 0.43, "change_in_work_function_eV": -0.03, "segregation_energy_eV": -0.52}, "change_in_work_of_separation_eV_per_guest": {"r²SCAN": -0.42, "PBEsol": -0.43, "RPBE": -0.36}, "at_this_coverage": {"r²SCAN": {"J_m2": -0.08, "percent_of_the_clean_work": -2.0}}, "agreement": "The methods agree on the sign. In r²SCAN, PBEsol and RPBE it lowers the work of this parting, which isn't the easiest. They span 0.07 eV, or 16% of the largest."}, "notes_on_the_results": {"doubts": ["In r²SCAN, on the faces, the cell without the guest is magnetic, which may be an artefact."]}}, "structure": {"about": "The lowest form at the boundary, relaxed in r²SCAN, in Å, from the guest outwards. The boundary is normal to z.", "cell": [[5.375, 8.062, 0.0], [-5.375, 8.062, 0.0], [0.0, 0.0, 24.61]], "atoms": "Zn 0.00 0.00 0.00; Rh -1.35 -2.16 -0.69; Rh 1.34 0.50 2.22; Rh 1.35 -2.16 -0.69; Rh -1.34 0.50 2.22; Rh -2.70 0.01 0.01; Rh 2.70 0.01 0.01; Rh 0.00 -0.82 -2.58; Rh -1.35 1.40 -1.91; Rh 1.35 1.40 -1.91; Rh 1.34 2.37 0.59; Rh -1.34 2.37 0.59; Rh 0.00 -1.67 2.80; Rh 0.00 -3.53 1.13; Rh -2.68 -0.82 -2.56; Rh 2.68 -0.82 -2.56; Rh 0.00 3.64 -1.33; Rh 2.68 -1.66 2.77; Rh -2.68 -1.66 2.77; Rh 0.00 1.87 4.04; Rh 2.69 -3.54 1.14; Rh -2.69 -3.54 1.14; Rh 0.00 -4.41 -1.33; Rh 4.03 0.50 2.23; Rh -4.03 0.50 2.23; Rh -1.34 -3.06 -3.22; Rh 1.34 -3.06 -3.22; Rh 0.00 4.53 1.14; Rh -4.03 1.40 -1.92; Rh 4.03 1.40 -1.92; Rh -1.34 0.52 -4.47; Rh 1.34 0.52 -4.47; Rh 0.00 2.74 -3.83; Rh -2.69 3.64 -1.33; Rh 2.69 3.64 -1.33; Rh 1.34 -0.38 4.69; Rh -1.34 -0.38 4.69; Rh 2.69 1.88 4.05; Rh -2.69 1.88 4.05; Rh 0.00 -1.70 -5.11; Rh 1.34 -4.00 3.36; Rh -1.34 -4.00 3.36; Rh 2.69 2.74 -3.84; Rh -2.69 2.74 -3.84; Rh 1.34 4.06 3.37; Rh -1.35 4.06 3.37; Rh -1.35 -5.70 0.58; Rh 1.35 -5.70 0.58; Rh 0.00 -2.63 5.30; Rh -2.69 -1.70 -5.10; Rh 2.69 -1.70 -5.10; Rh -4.03 0.52 -4.47; Rh 4.03 0.52 -4.47; Rh 1.34 5.90 -0.69; Rh -1.34 5.90 -0.69; Rh 1.35 5.00 -3.22; Rh -1.34 5.00 -3.22; Rh 4.03 -0.38 4.69; Rh -4.03 -0.38 4.69; Rh 2.69 -2.62 5.29; Rh -2.69 -2.62 5.29; Rh 0.00 -5.32 -3.83; Rh 0.00 1.86 -6.37; Rh 0.00 0.97 6.58; Rh 1.34 3.21 5.93; Rh -1.34 3.22 5.93; Rh 0.00 6.40 2.78; Rh -1.35 -3.96 -5.71; Rh 1.35 -3.97 -5.71; Rh -1.34 -0.36 -7.01; Rh 1.34 -0.36 -7.01; Rh 1.34 4.10 -5.72; Rh -1.34 4.10 -5.72; Rh 2.69 1.86 -6.38; Rh -2.69 1.86 -6.38; Rh 2.69 0.97 6.59; Rh -2.69 0.97 6.59; Rh 0.00 -6.19 4.05; Rh 1.34 -1.29 7.20; Rh -1.35 -1.29 7.20; Rh 0.00 5.44 5.29; Rh 0.00 7.24 -2.56; Rh 1.35 -4.85 5.92; Rh -1.35 -4.85 5.92; Rh 0.00 -2.61 -7.60; Rh 0.00 -8.05 0.01; Rh -4.03 -0.36 -7.01; Rh 4.03 -0.36 -7.01; Rh 0.00 6.36 -5.10; Rh 4.03 -1.29 7.20; Rh -4.03 -1.29 7.20; Rh 2.69 -2.61 -7.61; Rh -2.69 -2.61 -7.61; Rh 0.00 -3.51 7.83; Rh 1.34 2.34 8.47; Rh -1.34 2.34 8.47; Rh 0.00 -6.20 -6.38; Rh -1.34 3.20 -8.26; Rh 1.34 3.20 -8.26; Rh 2.69 -3.51 7.83; Rh -2.69 -3.51 7.83; Rh 0.00 1.02 -8.94; Rh 0.00 4.56 7.83; Rh 0.00 0.08 9.08; Rh 0.00 5.46 -7.61; Rh -2.69 1.02 -8.94; Rh 2.69 1.02 -8.94; Rh 2.69 0.08 9.08; Rh -2.69 0.08 9.08; Rh -1.34 -4.86 -8.26; Rh 1.34 -4.86 -8.26; Rh 0.00 -7.09 6.59; Rh -1.34 -1.32 -9.52; Rh 1.34 -1.32 -9.52; Rh 1.34 -2.17 9.74; Rh -1.35 -2.16 9.74; Rh -1.34 -5.73 8.47; Rh 1.34 -5.73 8.47; Rh -4.03 -1.32 -9.52; Rh 4.03 -1.32 -9.52; Rh 0.00 -3.48 -10.08; Rh -2.69 -3.48 -10.08; Rh 2.69 -3.48 -10.08; Rh 0.00 3.67 10.38; Rh 0.00 4.59 -10.08; Rh 1.34 1.43 10.97; Rh -1.35 1.43 10.97; Rh -1.34 0.55 -11.17; Rh 1.34 0.55 -11.17; Rh 0.00 -4.39 10.37; Rh 2.69 3.67 10.38; Rh -2.69 3.67 10.38; Rh 0.00 -7.04 -8.94; Rh 1.34 5.90 9.74; Rh -1.35 5.90 9.74; Rh 0.00 -0.82 11.62; Rh 4.03 1.43 10.97; Rh -4.03 1.43 10.97; Rh -4.03 0.55 -11.17; Rh 4.03 0.55 -11.17; Rh 2.69 -0.83 11.62; Rh -2.69 -0.83 11.62; Rh 0.00 2.71 -11.72; Rh 0.00 -7.99 9.08; Rh -2.69 2.71 -11.72; Rh 2.69 2.72 -11.72; Rh -1.34 -3.01 12.30; Rh 1.34 -3.01 12.30; Rh 0.00 -5.35 -11.72; Rh -1.34 5.05 12.30; Rh 1.34 5.05 12.30; Rh 0.00 7.24 11.62"}, "run_times": ["relaxations with the learned potential PET-MAD, which propose the guest's sites, 3 runs (108 to 152 atoms): 60 to 274 s each on 16 vCPUs (AMD EPYC, Intel Xeon).", "r²SCAN relaxation, 11 runs (108 to 152 atoms): 100 to 1,162 s each on 8 vCPUs (AMD EPYC, Intel Xeon).", "r²SCAN single point, with a search for lower electronic states, in the DFT code, 2 runs (108 to 152 atoms): 33 to 67 s each on one H200.", "r²SCAN single point, with a search for lower electronic states, in the DFT code, 8 runs (108 to 152 atoms): 470 to 2,336 s each on 16 vCPUs (AMD EPYC, Intel Xeon, Intel Xeon 6975P-C).", "PBEsol stresses of the perfect crystal, for its lattice, in the DFT code (1 atoms): 6 s on 16 vCPUs (AMD EPYC).", "PBEsol single point, with a search for lower electronic states, in the DFT code, 2 runs (108 atoms): 144 to 248 s each on 8 vCPUs (AMD EPYC).", "RPBE stresses of the perfect crystal, for its lattice, in the DFT code (1 atoms): 5 s on 16 vCPUs (AMD EPYC).", "RPBE single point, with a search for lower electronic states, in the DFT code, 2 runs (108 atoms): 247 to 381 s each on 8 vCPUs (AMD EPYC).", "PBEsol single point, with a search for lower electronic states, in the DFT code (152 atoms): 530 s on 16 vCPUs (Intel Xeon).", "PBEsol single point, with a search for lower electronic states, in the DFT code, 2 runs (152 atoms): 22 to 24 s each on one H200.", "RPBE single point, with a search for lower electronic states, in the DFT code (152 atoms): 432 s on 16 vCPUs (AMD EPYC).", "RPBE single point, with a search for lower electronic states, in the DFT code, 2 runs (152 atoms): 24 s each on one H200.", "r²SCAN relaxation (152 atoms): 36 s on one H200.", "r²SCAN relaxation, 5 runs (152 to 153 atoms): 38 to 41 s each on one H100.", "r²SCAN single point, with a search for lower electronic states, in the DFT code, 2 runs (152 atoms): 71 to 78 s each on one H100.", "PBEsol single point, with a search for lower electronic states, in the DFT code, 2 runs (152 atoms): 23 to 33 s each on one H100.", "RPBE single point, with a search for lower electronic states, in the DFT code, 2 runs (152 atoms): 28 to 31 s each on one H100."]}